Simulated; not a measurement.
{"material": "Fddd TiSi₂(111) on Cmc2₁ BaZnF₄(110)", "family": "metals on semiconductors and insulators", "design": {"substrate": "BaZnF4", "film": "TiSi2", "fit": 1}, "method": "One abrupt interface between two stoichiometric slabs in vacuum, at 0 K, with the film strained to the substrate. Indices are on the axes of each space group's standard setting. Each crystal was relaxed beforehand in r²SCAN+rVV10 in VASP. The learned potential PET-MAD ranked its faces and endings, and with D3 chose the arrangement, and but for magnetic metals and some other magnets set the film's thinning and inner displacements and each slab's far face, which DFT holds as they are. r²SCAN+rVV10 in our DFT code (PAW, 480 eV, dipole correction) relaxed up to 6 Å on each side of the interface, and the same atoms of each slab alone, for up to three pairs of endings. The values are those of the pair with the highest work of separation less the cost of its two cuts, which is the potential's less what the bare slabs gain in DFT. Band edges are those of the unstrained bulk crystals in HSE06, plus any spin–orbit shift from r²SCAN in VASP, lined up by the atoms' potentials in each slab's middle, and followed to the interface along any field there.", "check_against_measurements": {"summary": "The barriers were compared with published measurements on 249 pairs, whatever face was measured and with a pair's two barriers related by its measured gap, and were 0.45 eV off for electrons and 0.53 for holes (root mean square), with the largest misses on wide gaps. Their differences between two substrates under one metal beat predicting none, though for electrons only narrowly without the gaps of over 5 eV, but those between two metals on one substrate didn't: they were 0.44 eV off against 0.38, though 70% of those measured at 0.2 eV or more had the right sign. The works were compared with those of 62 pairs, mostly from liquid drops on ceramics or glass and then raised by 28% (the median by which the solid metals' calculated surface energies exceed their liquids' measured surface tensions), and were 0.76 J/m² too high on average, most of all on nitrides, SiC and diamond, and their differences were worse than predicting none (1.04 against 0.54 J/m²). The dipole is unchecked. Where two metals' barriers were calculated to differ by 0.65 eV or more, the measured difference was typically a third of that, so a ranking of metals is the calculation's, and may not hold in real contacts. The 25 electron barriers that were calculated at 0.6 eV or less, with 1.5 eV or more for holes, were 0.5 eV too low on average. About a fifth of the library was added after this comparison: most of its magnets, ordered alloys and semimetals, every crystal of over 24 atoms, and those with Pr, Nd or a noble gas. Eleven electron barriers with those metals, seven of them Cr's, were then 0.77 eV off, or 0.43 without Cr on BN, which was 2.2 eV too low. Three more were stopped unfinished.", "properties": {"electron barrier": {"bar": "missed, with an error in a change of substrate of 0.63 eV, against a bar of 0.40 and 1.31 for predicting no change", "least_change_taken_as_resolved": "0.65 eV"}, "hole barrier": {"bar": "missed, with an error in a change of substrate of 0.80 eV, against a bar of 0.40 and 1.71 for predicting no change", "least_change_taken_as_resolved": "0.8 eV"}}, "failed": {"a barrier's change between two metals on one substrate": "an error of 0.44 eV, against a bar of 0.40 and 0.38 for predicting no change", "work of separation": "an error in a change of 1.04 J/m², against a bar of 0.45 and 0.54 for predicting no change"}}, "known_limit": "Against measurements of liquid metals on crystals with a gap, this method's works of separation did worse than predicting no change. They are those of ideal, clean faces, and can be many times the measured ones, above all on diamond, SiC and nitrides. Our DFT code often warns that a k-mesh, which is shifted off Γ, lacks the crystal's symmetry. For 107 bulk crystals with that warning, the HSE06 gaps were within 0.1 eV of VASP's. Its effect on the slabs is untested.", "warnings": ["Nothing tests how far the two crystals would react in time, or whether this interface could be grown. Other faces, endings or oxygen contents can give very different values."], "caution": "Some of these results are doubtful; see the notes after them.", "substrate": {"formula": "BaZnF4", "space_group": "Cmc2_1", "lattice_lengths_A": [4.213, 14.326, 5.765], "face": "(110)", "cells_in_the_ending": 1, "outer_planes_before_relaxing": "F, Zn at 0.5 Å, F₂ at 0.9 Å, BaF at 1.7 Å (the cut goes through a plane of ZnF₂, and leaves it partly filled, with F)", "on_the_relaxed_bare_face": "each element's outermost atom lies at a depth of 0.0 Å for F, 0.7 Å for Zn and 1.6 Å for Ba", "hse06_gap_eV": 7.17, "r2scan_rvv10_gap_without_spin_orbit_coupling_eV": 5.39, "spin_orbit_coupling_included": true, "bare_ionisation_energy_eV": 8.86, "bare_electron_affinity_eV": 1.69}, "film": {"formula": "TiSi2", "space_group": "Fddd", "lattice_lengths_A": [4.777, 8.226, 8.508], "face": "(111)", "cells_in_the_ending": 1, "outer_planes_before_relaxing": "Si, Si at 0.9 Å, Ti at 1.3 Å, Ti at 2.2 Å (the cut goes through a plane of Si₂, and leaves it partly filled, with Si)", "on_the_relaxed_bare_face": "each element's outermost atom lies at a depth of 0.0 Å for Si and 1.0 Å for Ti", "note": "The lattice lengths are the unstrained crystal's, and the bare levels the strained film's.", "bare_work_function_eV": 4.57}, "fit": "2 cells of TiSi₂(111) on 1 of BaZnF₄(110), with [01-1] along [001], in 43.0 Å² and 108 atoms; the film is strained by −0.8% and −3.5% in the plane and +1.3% along its normal", "values": {"electron_barrier_eV": 3.05, "hole_barrier_eV": 4.12, "work_of_separation_J_per_m2": 0.7, "shortest_distance_across_A": 1.69, "interface_dipole_eV": -0.16}, "standard_errors": {}, "definitions": {"electron_barrier_eV": "The substrate's conduction edge less the Fermi level.", "hole_barrier_eV": "The Fermi level less the substrate's valence edge.", "work_of_separation_J_per_m2": "The energy to part the interface into two relaxed slabs, with the film still strained.", "shortest_distance_across_A": "The shortest distance between an atom of the substrate and one of the film.", "interface_dipole_eV": "How far joining raises the film's levels against the substrate's, from where a common vacuum level puts them."}, "search": ["the learned potential PET-MAD, with D3's dispersion, relaxed 64 placings of 2 pairs of endings, and has a work of separation of 0.94 J/m² for this one", "BaZnF₄ ends, before relaxing and in one cell of its face, in F, Zn at 0.5 Å, F₂ at 0.9 Å, BaF at 1.7 Å (the cut goes through a plane of ZnF₂, and leaves it partly filled, with F)", "TiSi₂ ends, before relaxing and in one cell of its face, in Si, Si at 0.9 Å, Ti at 1.3 Å, Ti at 2.2 Å (the cut goes through a plane of Si₂, and leaves it partly filled, with Si)"], "other_endings": ["in the same DFT with BaZnF₄ ending in BaF, F₂ at 1.0 Å, ZnF at 1.5 Å, ZnF at 1.9 Å, which ranks 0.22 J/m² behind: electron barrier 1.95 eV, hole barrier 5.22 eV, dipole +2.19 eV and work of separation 0.55 J/m², with a bare ionisation energy of 7.61 eV for BaZnF₄ and Si–F nearest across (its joined cell's furthest atom, of Si, moved 0.98 Å)"], "bonding": "shortest distance across 1.69 Å (Si–F, the film's atom first); contacts within 1.17 times their covalent radii and 0.7 Å of both atoms' shortest: Si–F 4.6 per nm² at 1.69 Å, Si–Zn 4.6 per nm² at 2.47–2.63 Å, Ti–Zn 2.3 per nm² at 2.52 Å", "structure": {"cell_A": [[5.765, 0.0, 0.0], [0.0, 7.467, 0.0], [0.0, 0.0, 50.4]], "symbols": "F Zn F F Ba F F Ba F F Zn F F Zn F F Ba F F Ba F F Zn F F Zn F F Ba F F Ba F F Zn F F Zn F F Ba F F Ba F F Zn F F Zn F F Ba F F Ba F F Zn F Si Si Ti Ti Si Si Si Si Ti Ti Si Si Si Si Ti Ti Si Si Si Si Ti Ti Si Si Si Si Ti Ti Si Si Si Si Ti Ti Si Si Si Si Ti Ti Si Si Si Si Ti Ti Si Si", "substrate_atoms": 60, "positions_from_the_learned_potential_A": [[2.77, 2.72, 7.27], [2.82, 1.02, 7.99], [4.24, 7.26, 8.1], [1.52, 7.12, 8.15], [2.99, 4.8, 8.85], [5.36, 3.62, 9.36], [2.65, 1.68, 9.88], [5.76, 0.74, 10.07], [4.38, 6.07, 10.71], [1.37, 5.63, 10.73], [5.55, 4.51, 11.15], [3.63, 3.75, 11.48], [0.82, 2.93, 11.73], [2.68, 2.1, 11.95], [4.24, 0.97, 12.22], [1.48, 0.55, 12.32], [2.86, 5.9, 12.96], [5.52, 4.96, 13.26], [2.64, 2.84, 13.89], [5.75, 1.91, 14.16], [4.36, 7.25, 14.79], [1.35, 6.86, 14.9], [5.56, 5.72, 15.23], [3.7, 4.88, 15.48], [0.81, 4.11, 15.71], [2.67, 3.27, 15.96], [4.24, 2.13, 16.29], [1.48, 1.74, 16.41], [2.87, 7.08, 17.03], [5.52, 6.15, 17.3], [2.64, 4.03, 17.93], [5.75, 3.1, 18.2], [4.36, 0.97, 18.83], [1.35, 0.58, 18.94], [5.56, 6.91, 19.28], [3.7, 6.07, 19.53], [0.81, 5.3, 19.75], [2.67, 4.45, 20.0], [4.24, 3.32, 20.33], [1.48, 2.93, 20.45], [2.87, 0.8, 21.07], [5.52, 7.34, 21.35], [2.64, 5.21, 21.97], [0.01, 4.28, 22.23], [4.36, 2.16, 22.99], [1.34, 1.76, 23.07], [5.54, 0.62, 23.21], [3.75, 7.25, 23.51], [0.83, 6.58, 23.88], [2.7, 5.62, 24.05], [4.31, 4.52, 24.33], [1.46, 4.14, 24.57], [2.82, 1.92, 25.2], [5.45, 0.98, 25.83], [2.95, 6.39, 25.87], [5.61, 5.67, 26.24], [4.46, 3.32, 26.76], [1.64, 3.55, 27.27], [5.32, 1.86, 27.62], [1.71, 0.46, 27.61], [2.31, 1.75, 43.13], [1.71, 5.32, 42.59], [3.57, 3.83, 42.18], [0.59, 3.11, 41.41], [5.48, 5.43, 40.79], [2.49, 4.64, 40.07], [4.43, 3.16, 39.74], [1.41, 2.4, 38.8], [0.55, 4.69, 38.45], [3.35, 3.93, 37.57], [5.33, 2.49, 37.21], [5.27, 5.46, 36.31], [1.4, 3.95, 35.98], [4.22, 3.19, 35.08], [0.44, 1.74, 34.71], [0.36, 4.72, 33.84], [2.37, 3.28, 33.47], [5.13, 2.53, 32.56], [4.18, 4.77, 32.22], [1.17, 4.01, 31.47], [0.33, 6.33, 30.84], [0.23, 1.85, 30.21], [5.05, 4.09, 29.74], [1.57, 3.78, 28.96], [5.19, 5.49, 43.13], [4.59, 1.59, 42.59], [0.69, 0.1, 42.18], [3.48, 6.84, 41.41], [2.6, 1.69, 40.79], [5.38, 0.91, 40.07], [1.54, 6.9, 39.74], [4.3, 6.13, 38.8], [3.43, 0.96, 38.45], [0.46, 0.2, 37.57], [2.45, 6.22, 37.21], [2.39, 1.72, 36.31], [4.28, 0.21, 35.98], [1.34, 6.92, 35.08], [3.32, 5.48, 34.71], [3.24, 0.98, 33.84], [5.25, 7.0, 33.5], [2.24, 6.24, 32.54], [1.31, 1.02, 32.24], [4.1, 0.25, 31.54], [3.17, 2.55, 30.85], [3.09, 5.56, 30.09], [1.98, 0.32, 29.29], [4.33, 0.23, 29.22]], "relaxed_positions_A": [[2.77, 2.72, 7.27], [2.82, 1.02, 7.99], [4.24, 7.26, 8.1], [1.52, 7.12, 8.15], [2.99, 4.8, 8.85], [5.36, 3.62, 9.36], [2.65, 1.68, 9.88], [5.76, 0.74, 10.07], [4.38, 6.07, 10.71], [1.37, 5.63, 10.73], [5.55, 4.51, 11.15], [3.63, 3.75, 11.48], [0.82, 2.93, 11.73], [2.68, 2.1, 11.95], [4.24, 0.97, 12.22], [1.48, 0.55, 12.32], [2.86, 5.9, 12.96], [5.52, 4.96, 13.26], [2.64, 2.84, 13.89], [5.75, 1.91, 14.16], [4.36, 7.25, 14.79], [1.35, 6.86, 14.9], [5.56, 5.72, 15.23], [3.7, 4.88, 15.48], [0.81, 4.11, 15.71], [2.67, 3.27, 15.96], [4.24, 2.13, 16.29], [1.48, 1.74, 16.41], [2.87, 7.08, 17.03], [5.52, 6.15, 17.3], [2.64, 4.03, 17.93], [5.75, 3.1, 18.2], [4.36, 0.97, 18.83], [1.35, 0.58, 18.94], [5.56, 6.91, 19.28], [3.7, 6.07, 19.53], [0.81, 5.3, 19.75], [2.67, 4.45, 20.0], [4.24, 3.32, 20.33], [1.48, 2.93, 20.45], [2.87, 0.8, 21.07], [5.52, 7.34, 21.35], [2.64, 5.21, 21.97], [0.02, 4.24, 22.27], [4.31, 2.19, 22.98], [1.32, 1.77, 23.03], [5.52, 0.62, 23.3], [3.65, 7.28, 23.45], [0.82, 6.45, 23.69], [2.71, 5.62, 24.01], [4.37, 4.68, 24.38], [1.54, 4.11, 24.63], [2.8, 1.82, 25.2], [5.45, 0.81, 25.35], [2.63, 6.53, 25.8], [5.82, 5.79, 26.17], [4.53, 3.31, 26.69], [1.74, 3.71, 27.51], [5.07, 2.46, 28.21], [1.67, 0.54, 27.76], [2.33, 1.97, 43.45], [1.73, 5.54, 42.91], [3.6, 4.04, 42.49], [0.62, 3.33, 41.72], [5.5, 5.64, 41.1], [2.52, 4.86, 40.38], [4.45, 3.38, 40.05], [1.44, 2.61, 39.12], [0.57, 4.91, 38.76], [3.37, 4.15, 37.89], [5.35, 2.7, 37.52], [5.29, 5.67, 36.62], [1.42, 4.16, 36.3], [4.24, 3.4, 35.39], [0.46, 1.96, 35.03], [0.37, 4.93, 34.13], [2.37, 3.49, 33.74], [5.15, 2.75, 32.85], [4.2, 4.99, 32.49], [1.22, 4.26, 31.7], [0.36, 6.56, 31.09], [0.28, 2.08, 30.5], [5.1, 4.36, 30.04], [1.65, 3.96, 29.18], [5.21, 5.7, 43.45], [4.62, 1.8, 42.91], [0.71, 0.31, 42.49], [3.5, 7.06, 41.72], [2.62, 1.91, 41.1], [5.4, 1.12, 40.38], [1.57, 7.11, 40.05], [4.32, 6.35, 39.12], [3.45, 1.17, 38.76], [0.49, 0.41, 37.89], [2.47, 6.43, 37.52], [2.41, 1.94, 36.62], [4.3, 0.43, 36.3], [1.36, 7.14, 35.39], [3.35, 5.69, 35.03], [3.25, 1.19, 34.14], [5.26, 7.22, 33.78], [2.25, 6.46, 32.83], [1.36, 1.24, 32.51], [4.13, 0.5, 31.79], [3.18, 2.76, 31.1], [3.09, 5.77, 30.34], [1.93, 0.54, 29.42], [4.31, 0.47, 29.46]], "largest_force_eV_per_A": 0.068}, "notes_on_the_results": {"warnings": ["BaZnF₄'s bare levels, and so the dipole, are those of its partly filled plane, and may be far from a real surface's. So may the line-up, where the crystals hardly bond.", "The crystals have begun to react or mix, and the values include that. These atoms have lost at least half of their shortest bonds to their own crystal, and are bonded to the other: 2 F of BaZnF₄ (from Zn to Si) and 1 Zn of BaZnF₄ (from F to Si)."]}, "run_times": ["structure search with the learned potential PET-MAD and D3 (108 atoms): 254 s on 16 vCPUs (Intel Xeon).", "r²SCAN+rVV10 potentials and edges of a bulk crystal in our DFT code (12 atoms): 6 s on 16 vCPUs (AMD EPYC).", "HSE06 band edges of a bulk crystal in our DFT code (12 atoms): 31 s on 16 vCPUs (Intel Xeon).", "r²SCAN+rVV10 relaxation of a slab in our DFT code, 5 runs (48 to 108 atoms): 66 to 424 s each on 16 vCPUs (AMD EPYC, Intel Xeon).", "r²SCAN+rVV10 single point of a slab in our DFT code, 5 runs (48 to 108 atoms): 62 to 238 s each on 16 vCPUs (Intel Xeon)."]}